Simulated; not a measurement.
{"subject": "Diffusion of the Al vacancy along the Σ5 (310)[001] symmetric tilt boundary of IrAl (CsCl type)", "series": ["Vacancies, alone or with a guest, diffusing along the Σ5 (310)[001] symmetric tilt boundary of IrAl (CsCl type), in which the moving element changes", "Diffusion of the Al vacancy along grain boundaries of IrAl (CsCl type), in which the boundary changes"], "method": "Plane-wave PAW r²SCAN in our DFT code, at a cutoff of 570 eV, with no spin–orbit coupling, zero-point energy, tunnelling or entropy. The periodic cell has 156 sites and one defect, 9.0 Å from its images. Its size is fixed, as are the atoms at its second boundary, 12.8 Å away. The perfect crystal's cell has 128 sites, and meshes that are about as dense. A learned potential proposed the defect's forms and the hops between them, some of several atoms at once, within about 4.5 Å of the boundary. An optimiser of ours then relaxed on r²SCAN's forces the forms that might be lowest, and the forms and saddles of the lowest routes, aiming at 0.03 eV/Å, on 4 k-points and with a Gaussian smearing of 0.25 eV. Those runs had no spin. Each relaxed hop was traced from end to end, in steps that move no atom by more than about 1 Å, so a short one may have no points but its ends and its top. No frequencies were calculated. Each energy is a single point on 26 k-points, with a search for lower electronic states, extrapolated from a smearing of 0.15 eV. There the program solves a few k-points and interpolates to the rest, and the search's trials take a coarser mesh. The other methods are such single points on r²SCAN's deciding structures, on 26 k-points, scaled to their own volume of IrAl: PBEsol (330 eV, lengths × 0.9984) and RPBE (330 eV, lengths × 1.0128). Lengths, charges and moments are r²SCAN's. A route is a chain of hops that carries the defect on without end, at least partly along the named direction, and its migration barrier is its highest point over that defect's lowest form. Either element could hop into the vacancy, making antisites near it (up to three in the search's starts), so the defect is any such group that lacks one Al atom, and it travels whole. Routes that need a second vacancy are left out. The clean boundary has the crystal's composition, and a strongly bound defect may mean that a real one doesn't. Each migration barrier counts from the lowest state in its own cell, so where the boundary binds the mover it can have a higher one than the crystal and still carry more.", "known_errors": "In random cases without a gap, a second search, twice as hard and on another potential, changed the easiest direction's value by 0.03 eV on average (2% of the mean value), and by over 0.1 eV in 4 of 32, and the other direction's by 0.02 eV on average (1% of the mean value), and by over 0.1 eV in 3 of 32. In tests, mostly of metals' grain boundaries, a new search in a cell of about twice the area changed the easiest direction's value by 0.15 eV on average (8% of the mean value), and by over 0.1 eV in 7 of 12, and the other direction's by 0.13 eV on average (6% of the mean value), and by over 0.1 eV in 3 of 11. One ordered boundary or interface at 0 K isn't a real one, which is more disordered and has many routes. Perfect IrAl is barely stable against vacancies, and in r²SCAN slightly unstable. ", "lab_check": "Too few measurements could be compared to pass or fail our migration barriers in conducting compounds. The mean error of r²SCAN was 1.56 eV for 3 loosely measured activation energies of guests in films of TiN (205% of their size, with all of ours too high). Such measurements disagree widely, and a film may have open gaps between its grains.", "clean_boundary": {"method": "r²SCAN", "crystal": "CsCl type", "sigma": 5, "disorientation_deg": 36.87, "energy_J_m2": 1.369, "excess_volume_A": 0.5, "work_of_separation_J_m2": 3.67, "roomiest_hole_radius_A": 2.25, "roomiest_hole_radius_in_the_bulk_A": 1.67, "repeat_in_coincidence_cells": 1, "found_by": "A search of 1,011 trials on interatomic potentials, ranked by the learned PET-MAD, varied the grains' slide, the boundary's number of atoms and its repeat, at the crystal's composition. r²SCAN relaxed the lowest candidates, and this is the lowest of those that ended soundly, or the simplest that ties with it."}, "in_the_perfect_crystal": [{"defect": "the Al vacancy", "searched": {"PET-MAD": {"starts": 131, "forms": 93, "paths": 24}, "r²SCAN": {"forms": 8, "paths": 1}}, "forms": [{"form": "A", "emptiest_Al_site_before_it_was_emptied": {"neighbours_A": {"Ir": [2.59, 2.59, 2.59, 2.59, 2.59, 2.59, 2.59, 2.59], "Al": [2.99, 2.99, 2.99, 2.99, 2.99, 2.99]}, "next_atom_beyond_those_A": 4.23, "Voronoi_volume_A3": 13.4}, "nearest_atom_to_that_site_now_A": 2.6, "over_the_lowest_form_eV": {"r²SCAN": 0.0}}, {"form": "B", "antisites": ["Ir on Al, 2.6 Å from the empty site"], "element_of_the_empty_site": "Ir", "emptiest_Ir_site_before_it_was_emptied": {"neighbours_A": {"Al": [2.59, 2.59, 2.59, 2.59, 2.59, 2.59, 2.59, 2.59], "Ir": [2.99, 2.99, 2.99, 2.99, 2.99, 2.99]}, "next_atom_beyond_those_A": 4.23, "Voronoi_volume_A3": 13.4}, "nearest_atom_to_that_site_now_A": 2.02, "over_the_lowest_form_eV": {"r²SCAN": 2.15}}, {"form": "C", "emptiest_Al_site_before_it_was_emptied": {"neighbours_A": {"Ir": [2.59, 2.59, 2.59, 2.59, 2.59, 2.59, 2.59, 2.59], "Al": [2.99, 2.99, 2.99, 2.99, 2.99, 2.99]}, "next_atom_beyond_those_A": 4.23, "Voronoi_volume_A3": 13.4}, "nearest_atom_to_that_site_now_A": 1.73, "over_the_lowest_form_eV": {"r²SCAN": 3.07}}, {"form": "D", "antisites": ["Ir on Al, 5.0 Å from the empty site"], "element_of_the_empty_site": "Ir", "emptiest_Ir_site_before_it_was_emptied": {"neighbours_A": {"Al": [2.59, 2.59, 2.59, 2.59, 2.59, 2.59, 2.59, 2.59], "Ir": [2.99, 2.99, 2.99, 2.99, 2.99, 2.99]}, "next_atom_beyond_those_A": 4.23, "Voronoi_volume_A3": 13.4}, "nearest_atom_to_that_site_now_A": 2.45, "over_the_lowest_form_eV": {"r²SCAN": 3.24}}, {"form": "E", "antisites": ["Al on Ir, 5.0 Å from the empty site", "Ir on Al, 5.2 Å from the empty site"], "element_of_the_empty_site": "Al", "emptiest_Al_site_before_it_was_emptied": {"neighbours_A": {"Ir": [2.59, 2.59, 2.59, 2.59, 2.59, 2.59, 2.59, 2.59], "Al": [2.99, 2.99, 2.99, 2.99, 2.99, 2.99]}, "next_atom_beyond_those_A": 4.23, "Voronoi_volume_A3": 13.4}, "nearest_atom_to_that_site_now_A": 2.44, "over_the_lowest_form_eV": {"r²SCAN": 4.42}}, {"form": "F", "antisites": ["Al on Ir, 5.0 Å from the empty site", "Ir on Al, 4.2 Å from the empty site"], "element_of_the_empty_site": "Al", "emptiest_Al_site_before_it_was_emptied": {"neighbours_A": {"Ir": [2.59, 2.59, 2.59, 2.59, 2.59, 2.59, 2.59, 2.59], "Al": [2.99, 2.99, 2.99, 2.99, 2.99, 2.99]}, "next_atom_beyond_those_A": 4.23, "Voronoi_volume_A3": 13.4}, "nearest_atom_to_that_site_now_A": 2.5, "over_the_lowest_form_eV": {"r²SCAN": 4.47}}, {"form": "G", "antisites": ["Al on Ir, 5.0 Å from the empty site", "Ir on Al, 3.0 Å from the empty site"], "element_of_the_empty_site": "Al", "emptiest_Al_site_before_it_was_emptied": {"neighbours_A": {"Ir": [2.59, 2.59, 2.59, 2.59, 2.59, 2.59, 2.59, 2.59], "Al": [2.99, 2.99, 2.99, 2.99, 2.99, 2.99]}, "next_atom_beyond_those_A": 4.23, "Voronoi_volume_A3": 13.4}, "nearest_atom_to_that_site_now_A": 2.5, "over_the_lowest_form_eV": {"r²SCAN": 4.69}}, {"form": "H", "antisites": ["Al on Ir, 3.0 Å from the empty site", "Ir on Al, 2.6 Å from the empty site", "Ir on Al, 2.6 Å from the empty site"], "element_of_the_empty_site": "Ir", "emptiest_Ir_site_before_it_was_emptied": {"neighbours_A": {"Al": [2.59, 2.59, 2.59, 2.59, 2.59, 2.59, 2.59, 2.59], "Ir": [2.99, 2.99, 2.99, 2.99, 2.99, 2.99]}, "next_atom_beyond_those_A": 4.23, "Voronoi_volume_A3": 13.4}, "nearest_atom_to_that_site_now_A": 1.94, "over_the_lowest_form_eV": {"r²SCAN": 4.75}}], "main_hops": [{"hop": 1, "between_forms": ["A", "A"], "atoms_that_move_A": [["Al", 2.86]], "Al_at_the_top": {"neighbours_A": {"Ir": [2.3, 2.3, 2.3, 2.3]}, "next_atom_beyond_those_A": 3.31, "Voronoi_volume_A3": 17.2, "Bader_charge_e": 2.19}, "top_over_its_two_ends_eV": {"r²SCAN": [2.51, 2.51]}, "top_over_the_lowest_form_eV": {"r²SCAN": 2.51}}], "lowest_route_in_any_direction": {"hops_in_a_repeat": 1, "repeat_A": 2.99, "highest_hop": 1, "migration_barrier_eV": {"r²SCAN": 2.51, "PBEsol": 2.45, "RPBE": 2.22}}}], "at_the_boundary": [{"defect": "the Al vacancy", "searched": {"PET-MAD": {"starts": 793, "forms": 256, "paths": 169}, "r²SCAN": {"forms": 9, "paths": 6}}, "forms": [{"form": "A", "emptiest_Al_site_before_it_was_emptied": {"height_A": 1.3, "neighbours_A": {"Ir": [2.52, 2.52, 2.55, 2.55, 2.64, 2.64], "Al": [2.6, 2.88, 2.92, 2.99, 2.99, 3.11]}, "next_atom_beyond_those_A": 3.96, "Voronoi_volume_A3": 14.5}, "nearest_atom_to_that_site_now_A": 2.23, "over_the_lowest_form_eV": {"r²SCAN": 0.0}}, {"form": "B", "emptiest_Al_site_before_it_was_emptied": {"height_A": 1.3, "neighbours_A": {"Ir": [2.52, 2.52, 2.55, 2.55, 2.64, 2.64], "Al": [2.6, 2.88, 2.92, 2.99, 2.99, 3.11]}, "next_atom_beyond_those_A": 3.96, "Voronoi_volume_A3": 14.5}, "nearest_atom_to_that_site_now_A": 1.35, "host_atoms_well_off_their_sites": 1, "over_the_lowest_form_eV": {"r²SCAN": 0.16}}, {"form": "C", "emptiest_Al_site_before_it_was_emptied": {"height_A": 4.0, "neighbours_A": {"Ir": [2.58, 2.58, 2.6, 2.6, 2.6, 2.6, 2.64, 2.64], "Al": [2.88, 2.96, 2.99, 2.99, 3.04, 3.04]}, "next_atom_beyond_those_A": 4.15, "Voronoi_volume_A3": 13.5}, "nearest_atom_to_that_site_now_A": 2.6, "over_the_lowest_form_eV": {"r²SCAN": 0.76}}, {"form": "D", "emptiest_Al_site_before_it_was_emptied": {"height_A": 1.3, "neighbours_A": {"Ir": [2.52, 2.52, 2.55, 2.55, 2.64, 2.64], "Al": [2.6, 2.88, 2.92, 2.99, 2.99, 3.11]}, "next_atom_beyond_those_A": 3.96, "Voronoi_volume_A3": 14.5}, "nearest_atom_to_that_site_now_A": 1.73, "host_atoms_well_off_their_sites": 1, "over_the_lowest_form_eV": {"r²SCAN": 1.03}}, {"form": "E", "emptiest_Al_site_before_it_was_emptied": {"height_A": 3.09, "neighbours_A": {"Ir": [2.49, 2.49, 2.6, 2.6, 2.61, 2.61, 2.63, 2.63]}, "next_atom_beyond_those_A": 2.96, "Voronoi_volume_A3": 13.4}, "nearest_atom_to_that_site_now_A": 2.4, "over_the_lowest_form_eV": {"r²SCAN": 1.23}}, {"form": "F", "emptiest_Al_site_before_it_was_emptied": {"height_A": 1.96, "neighbours_A": {"Ir": [2.53, 2.53, 2.66, 2.66, 2.7, 2.7, 2.72, 2.72], "Al": [2.92, 2.99, 2.99, 3.02, 3.18]}, "next_atom_beyond_those_A": 3.91, "Voronoi_volume_A3": 14.6}, "nearest_atom_to_that_site_now_A": 2.53, "over_the_lowest_form_eV": {"r²SCAN": 1.24}}, {"form": "G", "antisites": ["Ir on Al, 2.5 Å from the empty site"], "element_of_the_empty_site": "Ir", "emptiest_Ir_site_before_it_was_emptied": {"height_A": 3.08, "neighbours_A": {"Al": [2.52, 2.52, 2.59, 2.59, 2.64, 2.64, 2.66, 2.66], "Ir": [2.93, 2.99, 2.99, 3.0, 3.03, 3.18]}, "next_atom_beyond_those_A": 4.19, "Voronoi_volume_A3": 13.6}, "nearest_atom_to_that_site_now_A": 2.2, "over_the_lowest_form_eV": {"r²SCAN": 1.28}}, {"form": "H", "antisites": ["Ir on Al, 5.0 Å from the empty site"], "element_of_the_empty_site": "Ir", "emptiest_Ir_site_before_it_was_emptied": {"height_A": 2.09, "neighbours_A": {"Al": [2.55, 2.55, 2.58, 2.58, 2.63, 2.63, 2.73, 2.73], "Ir": [2.9, 2.99, 2.99, 3.03, 3.06]}, "next_atom_beyond_those_A": 4.17, "Voronoi_volume_A3": 14.1}, "nearest_atom_to_that_site_now_A": 2.47, "over_the_lowest_form_eV": {"r²SCAN": 1.63}}, {"form": "I", "antisites": ["Ir on Al, 2.7 Å from the empty site"], "element_of_the_empty_site": "Ir", "emptiest_Ir_site_before_it_was_emptied": {"height_A": 2.09, "neighbours_A": {"Al": [2.55, 2.55, 2.58, 2.58, 2.63, 2.63, 2.73, 2.73], "Ir": [2.9, 2.99, 2.99, 3.03, 3.06]}, "next_atom_beyond_those_A": 4.17, "Voronoi_volume_A3": 14.1}, "nearest_atom_to_that_site_now_A": 2.31, "over_the_lowest_form_eV": {"r²SCAN": 1.68}}], "main_hops": [{"hop": 1, "between_forms": ["A", "A"], "atoms_that_move_A": [["Al", 2.85]], "Al_at_the_top": {"height_A": 0.86, "neighbours_A": {"Ir": [2.3, 2.4, 2.49], "Al": [2.64, 2.64]}, "next_atom_beyond_those_A": 3.1, "Voronoi_volume_A3": 17.7, "Bader_charge_e": 2.0}, "top_over_its_two_ends_eV": {"r²SCAN": [1.02, 1.02]}, "top_over_the_lowest_form_eV": {"r²SCAN": 1.02}}, {"hop": 2, "between_forms": ["A", "F"], "atoms_that_move_A": [["Al", 2.71]], "Al_at_the_top": {"height_A": 1.4, "neighbours_A": {"Ir": [2.4, 2.4, 2.42, 2.42]}, "next_atom_beyond_those_A": 2.78, "Voronoi_volume_A3": 17.7}, "top_over_its_two_ends_eV": {"r²SCAN": [2.02, 0.78]}, "top_over_the_lowest_form_eV": {"r²SCAN": 2.02}}, {"hop": 3, "between_forms": ["C", "A"], "atoms_that_move_A": [["Al", 2.66]], "Al_at_the_top": {"height_A": 2.48, "neighbours_A": {"Ir": [2.31, 2.31, 2.33, 2.33]}, "next_atom_beyond_those_A": 3.24, "Voronoi_volume_A3": 17.5, "Bader_charge_e": 2.15}, "top_over_its_two_ends_eV": {"r²SCAN": [1.39, 2.16]}, "top_over_the_lowest_form_eV": {"r²SCAN": 2.16}}, {"hop": 4, "between_forms": ["E", "C"], "atoms_that_move_A": [["Al", 2.86]], "Al_at_the_top": {"height_A": 3.43, "neighbours_A": {"Ir": [2.32, 2.35, 2.39, 2.44]}, "next_atom_beyond_those_A": 2.96, "Voronoi_volume_A3": 17.4, "Bader_charge_e": 2.18}, "top_over_its_two_ends_eV": {"r²SCAN": [1.87, 2.34]}, "top_over_the_lowest_form_eV": {"r²SCAN": 3.1}}, {"hop": 5, "between_forms": ["E", "F"], "atoms_that_move_A": [["Al", 2.95]], "Al_at_the_top": {"height_A": 2.5, "neighbours_A": {"Ir": [2.28, 2.28, 2.35, 2.35]}, "next_atom_beyond_those_A": 3.32, "Voronoi_volume_A3": 18.2, "Bader_charge_e": 2.18}, "top_over_its_two_ends_eV": {"r²SCAN": [2.19, 2.18]}, "top_over_the_lowest_form_eV": {"r²SCAN": 3.42}}], "lowest_route_along_[001]": {"hops_in_a_repeat": 1, "repeat_A": {"[001]": 2.99, "[1-30]": 0.0}, "highest_hop": 1, "migration_barrier_eV": {"r²SCAN": 1.02, "PBEsol": 1.01, "RPBE": 0.91}}, "lowest_route_along_[1-30]": {"hops_in_a_repeat": 4, "repeat_A": {"[001]": 0.0, "[1-30]": 9.47}, "highest_hop": 5, "migration_barrier_eV": {"r²SCAN": 3.42, "PBEsol": 3.49, "RPBE": 3.08}}}], "result": {"in the perfect crystal": {"migration_barrier_eV": {"r²SCAN": 2.51, "PBEsol": 2.45, "RPBE": 2.22}}, "along [001]": {"migration_barrier_eV": {"r²SCAN": 1.02, "PBEsol": 1.01, "RPBE": 0.91}}, "along [1-30]": {"migration_barrier_eV": {"r²SCAN": 3.42, "PBEsol": 3.49, "RPBE": 3.08}}, "easiest_direction_less_the_perfect_crystal_eV": {"r²SCAN": -1.49, "PBEsol": -1.44, "RPBE": -1.3}, "with_the_segregation_energy_counted": {"about": "That difference plus the segregation energy is the change in the activation energy of the flux that this defect carries, while it's dilute and in equilibrium with the perfect crystal. A strongly bound one soon fills its sites, and then gains less. Another defect may carry more."}, "second_code": "On the same structures and the relaxations' k-points, r²SCAN gives the easiest route a migration barrier of 1.02 eV in our DFT code and 1.02 eV in VASP, 1% apart.", "log10_rates": {"about": "The common logarithm of (kT/h) exp(−E/kT), per second, with that migration barrier as E. The prefactor is assumed, and entropies and correlation are left out, so it may be off by a few powers of ten. It's for a defect that is already there.", "at_100_C": {"easiest direction": {"r²SCAN": -0.9, "PBEsol": -0.8, "RPBE": 0.6, "spread": 1.5}, "perfect crystal": {"r²SCAN": -21.0, "PBEsol": -20.2, "RPBE": -17.1, "spread": 3.9}}, "at_400_C": {"easiest direction": {"r²SCAN": 5.5, "PBEsol": 5.6, "RPBE": 6.3, "spread": 0.8}, "perfect crystal": {"r²SCAN": -5.6, "PBEsol": -5.2, "RPBE": -3.5, "spread": 2.1}}}}, "structures": {"of": "the Al vacancy, at the boundary, relaxed in r²SCAN", "cell_A": [[8.9808, 0.0, 0.0], [0.0, 9.4666, 0.0], [0.0, 0.0, 25.6128]], "boundary_at_z_A": 12.81, "symbols": "Ir Ir Ir Ir Ir Ir Ir Ir Ir Al Al Al Al Al Al Al Al Al Al Al Al Al Al Al Ir Ir Ir Ir Ir Ir Ir Ir Ir Ir Ir Ir Ir Ir Ir Ir Ir Ir Ir Ir Ir Ir Ir Ir Ir Ir Ir Ir Ir Ir Ir Ir Ir Ir Ir Ir Ir Ir Ir Ir Ir Ir Ir Ir Ir Ir Ir Ir Ir Ir Ir Ir Ir Ir Ir Ir Ir Ir Ir Ir Ir Ir Ir Ir Ir Ir Ir Ir Ir Al Al Al Al Al Al Al Al Al Al Al Al Al Al Al Al Al Al Al Al Al Al Al Al Al Al Al Al Al Al Al Al Al Al Al Al Al Al Al Al Al Al Al Al Al Al Al Al Al Al Al Al Al Al Al Al Al Al Al Al Al Al", "lowest_form_A": [[0.0, 9.08, 0.0], [0.0, 6.04, 1.29], [0.0, 6.04, 24.32], [2.99, 9.08, 0.0], [2.99, 6.04, 1.29], [2.99, 6.04, 24.32], [5.99, 9.08, 0.0], [5.99, 6.04, 1.29], [5.99, 6.04, 24.32], [1.5, 4.19, 0.0], [1.5, 1.36, 1.3], [1.5, 7.98, 1.96], [1.5, 7.98, 23.66], [1.5, 1.36, 24.31], [4.49, 4.19, 0.0], [4.49, 1.36, 1.3], [4.49, 7.98, 1.96], [4.49, 7.98, 23.66], [4.49, 1.36, 24.31], [7.48, 4.19, 0.0], [7.48, 1.36, 1.3], [7.48, 7.98, 1.96], [7.48, 7.98, 23.66], [7.48, 1.36, 24.31], [-0.0, 3.26, 2.1], [-0.0, 0.39, 3.09], [-0.0, 7.09, 4.06], [-0.0, 4.24, 5.0], [0.0, 1.41, 5.92], [0.01, 8.05, 6.92], [0.01, 5.23, 7.82], [0.01, 2.38, 8.77], [0.02, 9.05, 9.75], [-0.01, 6.16, 10.74], [0.01, 3.37, 11.52], [-0.03, 0.5, 12.85], [0.0, 3.43, 14.09], [0.02, 6.24, 14.83], [0.02, 9.07, 15.83], [0.0, 2.39, 16.84], [0.0, 5.24, 17.77], [0.0, 8.06, 18.68], [0.0, 1.42, 19.69], [0.0, 4.25, 20.6], [0.0, 7.1, 21.55], [0.0, 0.4, 22.52], [0.0, 3.26, 23.51], [2.99, 3.26, 2.1], [3.0, 0.39, 3.09], [3.0, 7.09, 4.06], [3.0, 4.24, 5.0], [2.99, 1.41, 5.92], [2.99, 8.05, 6.92], [2.99, 5.23, 7.82], [2.99, 2.38, 8.77], [2.97, 9.05, 9.75], [3.01, 6.16, 10.74], [2.99, 3.38, 11.52], [3.03, 0.5, 12.85], [2.99, 3.43, 14.09], [2.98, 6.24, 14.83], [2.97, 9.07, 15.84], [2.99, 2.39, 16.84], [2.99, 5.24, 17.77], [2.99, 8.06, 18.68], [2.99, 1.42, 19.69], [2.99, 4.25, 20.6], [2.99, 7.1, 21.55], [2.99, 0.4, 22.52], [3.0, 3.26, 23.51], [5.99, 3.26, 2.1], [5.99, 0.39, 3.09], [5.99, 7.09, 4.06], [5.99, 4.24, 5.01], [5.99, 1.4, 5.93], [5.99, 8.06, 6.94], [5.99, 5.22, 7.83], [5.99, 2.37, 8.78], [5.99, 9.06, 9.77], [5.99, 6.21, 10.74], [5.99, 3.41, 11.52], [5.99, 0.4, 12.8], [5.99, 3.44, 14.08], [5.99, 6.22, 14.87], [5.99, 9.08, 15.86], [5.99, 2.39, 16.84], [5.99, 5.24, 17.78], [5.99, 8.07, 18.68], [5.99, 1.41, 19.68], [5.99, 4.25, 20.6], [5.99, 7.1, 21.55], [5.99, 0.4, 22.52], [5.99, 3.26, 23.51], [1.5, 5.18, 3.1], [1.5, 2.36, 4.01], [1.5, 8.96, 5.0], [1.5, 6.16, 5.93], [1.5, 3.31, 6.9], [1.5, 0.5, 7.86], [1.5, 7.12, 8.92], [1.5, 4.28, 9.74], [1.5, 1.4, 10.89], [1.5, 5.26, 12.76], [1.5, 8.11, 13.74], [1.5, 1.49, 14.75], [1.5, 4.32, 15.86], [1.5, 7.12, 16.74], [1.5, 0.51, 17.76], [1.5, 3.32, 18.7], [1.5, 6.17, 19.68], [1.5, 8.96, 20.61], [1.5, 2.36, 21.6], [1.5, 5.18, 22.52], [4.49, 5.18, 3.1], [4.49, 2.36, 4.01], [4.49, 8.96, 5.01], [4.49, 6.16, 5.94], [4.49, 3.31, 6.92], [4.47, 0.49, 7.88], [4.48, 7.11, 8.85], [4.48, 4.3, 9.75], [4.48, 1.46, 10.83], [4.42, 8.12, 11.51], [4.48, 5.27, 12.78], [4.49, 8.14, 14.08], [4.49, 1.5, 14.75], [4.48, 4.31, 15.87], [4.48, 7.12, 16.76], [4.48, 0.51, 17.75], [4.49, 3.32, 18.7], [4.49, 6.17, 19.68], [4.49, 8.96, 20.6], [4.49, 2.36, 21.6], [4.49, 5.18, 22.52], [7.48, 5.18, 3.1], [7.48, 2.36, 4.01], [7.48, 8.96, 5.01], [7.48, 6.16, 5.94], [7.49, 3.31, 6.92], [7.51, 0.49, 7.88], [7.5, 7.11, 8.85], [7.5, 4.31, 9.75], [7.49, 1.46, 10.83], [7.56, 8.12, 11.51], [7.5, 5.27, 12.78], [7.49, 8.14, 14.08], [7.48, 1.5, 14.75], [7.49, 4.31, 15.87], [7.5, 7.12, 16.76], [7.5, 0.51, 17.75], [7.48, 3.32, 18.7], [7.48, 6.17, 19.68], [7.48, 8.96, 20.6], [7.48, 2.36, 21.6], [7.48, 5.18, 22.52]], "top_of_the_easiest_route_A": [[0.0, 9.08, 0.0], [0.0, 6.04, 1.29], [0.0, 6.04, 24.32], [2.99, 9.08, 0.0], [2.99, 6.04, 1.29], [2.99, 6.04, 24.32], [5.99, 9.08, 0.0], [5.99, 6.04, 1.29], [5.99, 6.04, 24.32], [1.5, 4.19, 0.0], [1.5, 1.36, 1.3], [1.5, 7.98, 1.96], [1.5, 7.98, 23.66], [1.5, 1.36, 24.31], [4.49, 4.19, 0.0], [4.49, 1.36, 1.3], [4.49, 7.98, 1.96], [4.49, 7.98, 23.66], [4.49, 1.36, 24.31], [7.48, 4.19, 0.0], [7.48, 1.36, 1.3], [7.48, 7.98, 1.96], [7.48, 7.98, 23.66], [7.48, 1.36, 24.31], [0.0, 3.26, 2.1], [0.0, 0.38, 3.09], [0.0, 7.07, 4.05], [0.0, 4.22, 5.0], [-0.0, 1.37, 5.92], [0.0, 8.02, 6.92], [-0.0, 5.19, 7.81], [-0.0, 2.33, 8.76], [0.02, 9.0, 9.77], [-0.01, 6.13, 10.73], [-0.0, 3.34, 11.52], [-0.04, 0.58, 12.88], [0.0, 3.48, 14.09], [-0.0, 6.28, 14.84], [-0.0, 9.13, 15.89], [0.0, 2.44, 16.85], [0.01, 5.28, 17.77], [0.01, 8.1, 18.68], [0.0, 1.45, 19.7], [0.0, 4.28, 20.6], [0.0, 7.12, 21.55], [0.0, 0.41, 22.52], [0.0, 3.27, 23.52], [2.99, 3.26, 2.1], [2.99, 0.38, 3.08], [2.99, 7.07, 4.05], [2.99, 4.21, 4.99], [2.99, 1.37, 5.91], [2.99, 8.01, 6.92], [2.99, 5.17, 7.79], [2.99, 2.31, 8.76], [2.99, 9.0, 9.73], [3.0, 6.0, 10.6], [3.0, 3.3, 11.5], [3.0, 0.58, 12.92], [3.0, 3.49, 14.07], [3.0, 6.38, 14.7], [3.0, 9.13, 15.84], [3.0, 2.45, 16.84], [3.0, 5.29, 17.76], [3.0, 8.1, 18.68], [2.99, 1.45, 19.69], [2.99, 4.28, 20.6], [2.99, 7.12, 21.55], [2.99, 0.41, 22.52], [2.99, 3.27, 23.52], [5.99, 3.26, 2.1], [5.99, 0.38, 3.09], [5.99, 7.07, 4.05], [5.99, 4.22, 5.0], [5.99, 1.37, 5.92], [5.98, 8.02, 6.92], [5.99, 5.19, 7.81], [5.99, 2.33, 8.76], [5.97, 9.0, 9.77], [6.0, 6.13, 10.72], [5.99, 3.34, 11.52], [6.03, 0.58, 12.88], [5.99, 3.48, 14.09], [5.99, 6.28, 14.85], [5.99, 9.13, 15.89], [5.99, 2.44, 16.85], [5.98, 5.28, 17.77], [5.98, 8.1, 18.68], [5.99, 1.45, 19.7], [5.99, 4.28, 20.6], [5.99, 7.12, 21.55], [5.99, 0.41, 22.52], [5.99, 3.27, 23.52], [1.5, 5.17, 3.09], [1.49, 2.33, 4.01], [1.5, 8.93, 5.01], [1.5, 6.13, 5.93], [1.5, 3.27, 6.9], [1.49, 0.45, 7.87], [1.48, 7.08, 8.88], [1.47, 4.2, 9.71], [1.48, 1.36, 10.86], [1.5, 5.25, 12.72], [1.37, 8.26, 13.98], [1.49, 1.57, 14.8], [1.51, 4.39, 15.84], [1.51, 7.17, 16.73], [1.51, 0.56, 17.77], [1.5, 3.36, 18.71], [1.5, 6.2, 19.68], [1.5, 8.99, 20.61], [1.5, 2.38, 21.61], [1.5, 5.2, 22.52], [4.49, 5.17, 3.09], [4.49, 2.33, 4.01], [4.49, 8.93, 5.01], [4.49, 6.13, 5.93], [4.49, 3.27, 6.9], [4.5, 0.45, 7.87], [4.5, 7.08, 8.88], [4.52, 4.2, 9.71], [4.5, 1.36, 10.86], [3.0, 7.86, 11.94], [4.5, 5.25, 12.72], [4.62, 8.26, 13.99], [4.5, 1.57, 14.8], [4.48, 4.39, 15.84], [4.48, 7.17, 16.73], [4.48, 0.56, 17.77], [4.49, 3.36, 18.71], [4.49, 6.2, 19.68], [4.49, 8.99, 20.61], [4.49, 2.38, 21.61], [4.49, 5.2, 22.52], [7.48, 5.17, 3.09], [7.48, 2.34, 4.01], [7.48, 8.93, 5.01], [7.48, 6.13, 5.93], [7.48, 3.27, 6.91], [7.48, 0.43, 7.91], [7.48, 7.07, 8.85], [7.49, 4.28, 9.75], [7.48, 1.42, 10.81], [7.49, 8.09, 11.51], [7.49, 5.28, 12.76], [7.48, 8.22, 14.08], [7.49, 1.56, 14.79], [7.49, 4.37, 15.87], [7.49, 7.16, 16.77], [7.49, 0.57, 17.78], [7.48, 3.36, 18.71], [7.48, 6.2, 19.67], [7.48, 8.99, 20.61], [7.48, 2.38, 21.61], [7.48, 5.2, 22.52]]}, "run_times": ["search for forms and paths on the learned potential PET-MAD (155 atoms): 3,612 s on 16 vCPUs (AMD EPYC).", "r²SCAN relaxations of forms, paths and saddles in our DFT code, 18 runs (127 to 155 atoms): 196 to 1,417 s each on 8 vCPUs (AMD EPYC, Intel Xeon).", "search for forms and paths on the learned potential PET-MAD, 6 runs (127 to 155 atoms): 3 to 1,503 s each on 8 vCPUs (AMD EPYC).", "r²SCAN single point, with a search for lower electronic states, in our DFT code, 23 runs (127 to 155 atoms): 37 to 49 s each on one H200.", "PBEsol stresses of the perfect crystal, for its lattice, in our DFT code (2 atoms): 8 s on 16 vCPUs (AMD EPYC).", "PBEsol single point, with a search for lower electronic states, in our DFT code, 6 runs (127 to 156 atoms): 16 to 23 s each on one H200.", "RPBE stresses of the perfect crystal, for its lattice, in our DFT code (2 atoms): 8 s on 16 vCPUs (AMD EPYC).", "RPBE single point, with a search for lower electronic states, in our DFT code, 6 runs (127 to 156 atoms): 16 to 27 s each on one H200.", "r²SCAN single point, with a search for lower electronic states, in our DFT code, 2 runs (128 to 156 atoms): 322 to 903 s each on 16 vCPUs (AMD EPYC).", "PBEsol single point, with a search for lower electronic states, in our DFT code (128 atoms): 93 s on 16 vCPUs (AMD EPYC).", "RPBE single point, with a search for lower electronic states, in our DFT code (128 atoms): 83 s on 16 vCPUs (AMD EPYC)."]}